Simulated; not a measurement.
{"series": "Adsorption of the compounds MCl4 on 4H-SiC(000-1), with one H on each top C atom, beyond DFT", "what_changes": "the central atom M", "about": "These values are gathered from the members' own records, and the series may have further members that aren't given here. A pair of members is compared in the methods that have both. The methods disagree on it if two put it in opposite orders, each by more than any stated margin, and it's otherwise too close to tell if one is within that margin. Signs are counted likewise. A percentage is null where the mean size is within the margin. Agreement between methods doesn't show that they're right.", "quantities": [{"quantity": "adsorption energy, in eV", "methods_and_checks": ["Plane-wave PAW DFT, with one adsorbate in a periodic slab's cell. A learned potential proposed the poses, r²SCAN+rVV10 relaxed the best, and the other functionals took its lowest structure, which they relaxed again on metals and left as it was elsewhere, so another form may be lower in them. Each value is for the lowest structure found in which the adsorbate stays whole, counted from the clean slab and the free adsorbate, and is negative for binding. A member that reacted in every start, or in effect in its lowest structure, is missing. Reactions weren't searched for and no barrier was calculated, so a member with no remark on a lower product may be only metastable too. Members can also differ in their cell, as each one's coverage shows, and unlike surfaces in their slab's thickness and in how fully they're ended. The methods beyond DFT are single points on r²SCAN+rVV10's structures. The RPA takes the whole slab and PBEsol's orbitals, and rSE adds renormalised single excitations. A CCSD(T)-corrected value is RPA+rSE's on the slab, or failing that r²SCAN+rVV10's, plus CCSD(T)'s difference from it on a capped cluster."], "members": [{"member": "SiCl4", "note": "1.0 per nm²; no bond to the surface; in r²SCAN+rVV10 its class is unchecked against measurements; in CCSD(T) its class is unchecked against measurements; a value beyond DFT has a doubt", "CCSD(T)-corrected": -0.31, "RPA+rSE": -0.32, "RPA": -0.26, "r²SCAN+rVV10": -0.34, "rev-vdW-DF2": -0.33, "RPBE-D3": -0.4, "HSE06-D3": -0.51, "ωB97M-V": -0.42}, {"member": "HfCl4", "note": "1.0 per nm²; no bond to the surface; in r²SCAN+rVV10 its class is unchecked against measurements; in CCSD(T) its class is unchecked against measurements; a value beyond DFT has a doubt", "CCSD(T)-corrected": -0.36, "RPA+rSE": -0.37, "RPA": -0.3, "r²SCAN+rVV10": -0.38, "rev-vdW-DF2": -0.37, "RPBE-D3": -0.47, "HSE06-D3": -0.61, "ωB97M-V": -0.47}], "agreement": {"margin": 0.05, "all methods": {"on_each_member's_sign": {"agree": 2, "disagree": 0}, "on_each_pair's_order": {"agree": 0, "disagree": 0, "too_close_to_tell": 1}}, "RPA+rSE against CCSD(T)-corrected": {"on_each_member's_sign": {"agree": 2, "disagree": 0}, "on_each_pair's_order": {"agree": 0, "disagree": 0, "too_close_to_tell": 1}, "mean_difference": -0.01, "mean_absolute_difference_as_percent_of_the_mean_size": 3.0, "mean_absolute_difference_in_changes_between_members_as_percent_of_their_mean_size": null}, "RPA against CCSD(T)-corrected": {"on_each_member's_sign": {"agree": 2, "disagree": 0}, "on_each_pair's_order": {"agree": 0, "disagree": 0, "too_close_to_tell": 1}, "mean_difference": 0.055, "mean_absolute_difference_as_percent_of_the_mean_size": 16.4, "mean_absolute_difference_in_changes_between_members_as_percent_of_their_mean_size": null}, "r²SCAN+rVV10 against CCSD(T)-corrected": {"on_each_member's_sign": {"agree": 2, "disagree": 0}, "on_each_pair's_order": {"agree": 0, "disagree": 0, "too_close_to_tell": 1}, "mean_difference": -0.025, "mean_absolute_difference_as_percent_of_the_mean_size": 7.5, "mean_absolute_difference_in_changes_between_members_as_percent_of_their_mean_size": null}, "rev-vdW-DF2 against CCSD(T)-corrected": {"on_each_member's_sign": {"agree": 2, "disagree": 0}, "on_each_pair's_order": {"agree": 0, "disagree": 0, "too_close_to_tell": 1}, "mean_difference": -0.015, "mean_absolute_difference_as_percent_of_the_mean_size": 4.5, "mean_absolute_difference_in_changes_between_members_as_percent_of_their_mean_size": null}, "RPBE-D3 against CCSD(T)-corrected": {"on_each_member's_sign": {"agree": 2, "disagree": 0}, "on_each_pair's_order": {"agree": 0, "disagree": 0, "too_close_to_tell": 1}, "mean_difference": -0.1, "mean_absolute_difference_as_percent_of_the_mean_size": 29.9, "mean_absolute_difference_in_changes_between_members_as_percent_of_their_mean_size": null}, "HSE06-D3 against CCSD(T)-corrected": {"on_each_member's_sign": {"agree": 2, "disagree": 0}, "on_each_pair's_order": {"agree": 0, "disagree": 0, "too_close_to_tell": 1}, "mean_difference": -0.225, "mean_absolute_difference_as_percent_of_the_mean_size": 67.2, "mean_absolute_difference_in_changes_between_members_as_percent_of_their_mean_size": null}, "ωB97M-V against CCSD(T)-corrected": {"on_each_member's_sign": {"agree": 2, "disagree": 0}, "on_each_pair's_order": {"agree": 0, "disagree": 0, "too_close_to_tell": 1}, "mean_difference": -0.11, "mean_absolute_difference_as_percent_of_the_mean_size": 32.8, "mean_absolute_difference_in_changes_between_members_as_percent_of_their_mean_size": null}}}]}